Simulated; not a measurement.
{"material": "P-3m1 Ge₂Sb₂Te₅(0001) on P-1 CaGe₂O₅(10-1)", "family": "junctions of semiconductors and insulators", "design": {"substrate": "CaGe2O5", "film": "Ge2Sb2Te5", "fit": 1}, "method": "One abrupt interface between two stoichiometric slabs in vacuum, at 0 K, with the film strained to the substrate. Indices are on the axes of each space group's standard setting. Each crystal was relaxed beforehand in r²SCAN+rVV10 in VASP. The learned potential PET-MAD ranked its faces and endings, and with D3 chose the arrangement, and but for magnetic metals and some other magnets set the film's thinning and inner displacements and each slab's far face, which DFT holds as they are. r²SCAN+rVV10 in our DFT code (PAW, 480 eV, dipole correction) relaxed up to 6 Å on each side of the interface, and the same atoms of each slab alone, for up to three pairs of endings. The values are those of the pair with the highest work of separation less the cost of its two cuts, which is the potential's less what the bare slabs gain in DFT. Band edges are those of the unstrained bulk crystals in HSE06, plus any spin–orbit shift from r²SCAN in VASP, lined up by the atoms' potentials in each slab's middle, and followed to the interface along any field there.", "check_against_measurements": {"summary": "The valence offsets were compared with published measurements on 103 pairs, whatever face was measured, and the conduction offsets on 40, many of them derived from measured gaps. They were 0.91 and 0.93 eV off (root mean square). Half of the valence offsets were within 0.38 eV, but 19 missed by over 1 eV, and the worst by 3.9 eV. Sorted afterwards, those with a face that is said to be made neutral by a partly filled plane, or with a warning of a field, did no better than predicting no change, and those with a gap of over 6 eV were about 1.2 eV off. The work and the dipole are unchecked. About a fifth of the library was added after this comparison: most of its magnets, ordered alloys and semimetals, every crystal of over 24 atoms, and those with Pr, Nd or a noble gas.", "properties": {"valence offset": {"bar": "missed, with a mean error in a change of 0.92 eV, against a bar of 0.35 and 1.76 for predicting no change", "least_change_taken_as_resolved": "0.95 eV"}, "conduction offset": {"bar": "missed, with a mean error in a change of 0.70 eV, against a bar of 0.35 and 1.42 for predicting no change", "least_change_taken_as_resolved": "0.95 eV"}}}, "warnings": ["Spin–orbit coupling may close or invert Ge₂Sb₂Te₅'s gap, which these edges don't allow for, so they may be out by a few tenths of an eV.", "Ge₂Sb₂Te₅ is a small ordered cell, which stands for a crystal whose mixed atoms are usually disordered. Its gap and band edges may differ from a random one's by a few tenths of an eV.", "Nothing tests how far the two crystals would react in time, or whether this interface could be grown. Other faces, endings or oxygen contents can give very different values."], "caution": "Some of these results are doubtful; see the notes after them.", "substrate": {"formula": "CaGe2O5", "space_group": "P-1", "lattice_lengths_A": [5.413, 5.526, 6.858], "face": "(10-1)", "cells_in_the_ending": 1, "outer_planes_before_relaxing": "O₂, Ca at 0.4 Å, Ge at 0.9 Å, Ca at 1.4 Å", "on_the_relaxed_bare_face": "each element's outermost atom lies at a depth of 0.0 Å for O, 0.5 Å for Ca and 0.9 Å for Ge", "hse06_gap_eV": 4.67, "r2scan_rvv10_gap_without_spin_orbit_coupling_eV": 3.48, "spin_orbit_coupling_included": true, "bare_ionisation_energy_eV": 6.64, "bare_electron_affinity_eV": 1.97}, "film": {"formula": "Ge2Sb2Te5", "space_group": "P-3m1", "lattice_lengths_A": [4.243, 4.243, 17.33], "face": "(0001)", "cells_in_the_ending": 1, "outer_planes_before_relaxing": "Te, Sb at 1.7 Å", "on_the_relaxed_bare_face": "each element's outermost atom lies at a depth of 0.0 Å for Te, 1.7 Å for Sb and 5.4 Å for Ge", "note": "The lattice lengths are the unstrained crystal's, and the bare levels the strained film's.", "hse06_gap_eV": 0.33, "r2scan_rvv10_gap_without_spin_orbit_coupling_eV": 0.37, "spin_orbit_coupling_included": true, "bare_ionisation_energy_eV": 4.66, "bare_electron_affinity_eV": 4.33}, "fit": "5 cells of Ge₂Sb₂Te₅(0001) on 2 of CaGe₂O₅(10-1), with [1-100] along [111], in 78.1 Å² and 218 atoms; the film is strained by +2.3% and −2.1% in the plane and +0.1% along its normal", "values": {"valence_offset_eV": 2.91, "conduction_offset_eV": -1.43, "work_of_separation_J_per_m2": 0.38, "shortest_distance_across_A": 2.75, "interface_dipole_eV": 0.93, "alignment": "straddling (type I), with the lower conduction edge in Ge₂Sb₂Te₅ and the higher valence edge in Ge₂Sb₂Te₅"}, "standard_errors": {}, "definitions": {"valence_offset_eV": "The film's valence edge less the substrate's.", "conduction_offset_eV": "The film's conduction edge less the substrate's.", "work_of_separation_J_per_m2": "The energy to part the interface into two relaxed slabs, with the film still strained.", "shortest_distance_across_A": "The shortest distance between an atom of the substrate and one of the film.", "interface_dipole_eV": "How far joining raises the film's levels against the substrate's, from where a common vacuum level puts them."}, "search": ["the learned potential PET-MAD, with D3's dispersion, relaxed 32 placings of 2 pairs of endings, and has a work of separation of 0.41 J/m² for this one", "CaGe₂O₅ ends, before relaxing and in one cell of its face, in O₂, Ca at 0.4 Å, Ge at 0.9 Å, Ca at 1.4 Å", "Ge₂Sb₂Te₅ ends, before relaxing and in one cell of its face, in Te, Sb at 1.7 Å"], "other_endings": ["in the same DFT with CaGe₂O₅ ending in O₃, Ge at 0.7 Å, Ge at 1.0 Å, Ge at 1.3 Å, which ranks 0.31 J/m² behind: valence offset +2.42 eV, conduction offset −1.92 eV, dipole −1.99 eV and work of separation 0.07 J/m², with a bare ionisation energy of 9.07 eV for CaGe₂O₅ and Te–O nearest across (its joined cell's furthest atom, of Te, moved 1.55 Å; less sure, for a rearranged joined cell)"], "bonding": "shortest distance across 2.75 Å (Te–O, the film's atom first); contacts within 1.17 times their covalent radii and 0.7 Å of both atoms' shortest: Te–Ca 3.8 per nm² at 3.13–3.54 Å", "structure": {"cell_A": [[2.176, 7.068, 0.0], [-11.051, 0.0, 0.0], [0.0, 0.0, 67.2]], "symbols": "O O O Ge Ge Ge O O O O O Ca Ge Ca O O O O O Ge Ge Ge O O O O O Ca Ge Ca O O O O O Ge Ge Ge O O O O O Ca Ge Ca O O O O O Ge Ge Ge O O O O O Ca Ge Ca O O O O O Ge Ge Ge O O O O O Ca Ge Ca O O O O O Ge Ge Ge O O O O O Ca Ge Ca O O O O O Ge Ge Ge O O O O O Ca Ge Ca O O O O O Ge Ge Ge O O O O O Ca Ge Ca O O Te Sb Te Ge Te Ge Te Sb Te Te Sb Te Ge Te Ge Te Sb Te Te Sb Te Ge Te Ge Te Sb Te Te Sb Te Ge Te Ge Te Sb Te Te Sb Te Ge Te Ge Te Sb Te Te Sb Te Ge Te Ge Te Sb Te Te Sb Te Ge Te Ge Te Sb Te Te Sb Te Ge Te Ge Te Sb Te Te Sb Te Ge Te Ge Te Sb Te Te Sb Te Ge Te Ge Te Sb Te", "substrate_atoms": 128, "positions_from_the_learned_potential_A": [[0.77, 5.58, 7.59], [-2.62, 1.13, 7.75], [-2.12, 5.85, 7.71], [-0.58, 6.49, 8.23], [-3.42, 5.04, 8.59], [-1.44, 2.23, 8.56], [0.04, 3.05, 8.44], [-0.8, 1.01, 9.71], [-2.72, 3.45, 9.12], [-0.8, 6.5, 10.0], [1.68, 5.49, 10.24], [-4.27, 1.93, 10.25], [0.74, 6.97, 11.01], [-2.01, 5.14, 11.53], [-2.43, 1.23, 11.78], [-5.27, 0.24, 11.85], [-3.53, 3.44, 12.25], [0.16, 5.8, 12.45], [-0.84, 3.25, 12.38], [0.55, 4.15, 12.93], [-2.29, 2.27, 13.25], [-5.13, 0.4, 13.57], [-3.73, 1.3, 14.09], [-2.58, 5.82, 14.11], [-1.04, 1.14, 14.23], [0.69, 4.28, 14.68], [-2.24, 3.32, 14.75], [-0.37, 6.53, 15.06], [-3.17, 4.64, 15.57], [-0.45, 2.76, 16.07], [1.42, 5.97, 16.38], [-1.51, 5.01, 16.45], [-1.95, 1.08, 16.9], [-3.76, 3.47, 17.03], [-4.79, 0.92, 17.04], [-3.39, 1.82, 17.56], [1.47, 7.02, 17.88], [-1.37, 5.14, 18.2], [0.04, 6.05, 18.72], [-1.0, 3.5, 18.73], [-2.81, 5.89, 18.86], [-3.25, 1.96, 19.3], [-0.65, 0.99, 19.37], [1.22, 4.21, 19.69], [-1.59, 2.32, 20.19], [-4.4, 0.43, 20.69], [-2.55, 3.61, 21.05], [0.05, 2.75, 21.07], [-3.75, 5.76, 21.52], [-2.15, 1.11, 21.63], [-1.1, 5.67, 21.73], [0.35, 6.55, 22.2], [-2.51, 4.65, 22.53], [0.21, 2.82, 22.8], [-3.9, 3.66, 23.43], [-4.86, 1.15, 23.13], [-1.2, 3.56, 23.55], [0.54, 6.69, 23.93], [-2.53, 5.66, 24.07], [-2.6, 1.78, 24.45], [-5.32, 0.22, 24.65], [-0.68, 5.35, 25.27], [-0.74, 1.41, 25.56], [-3.83, 0.29, 25.66], [-4.76, 5.58, 7.59], [-8.14, 1.13, 7.75], [-7.64, 5.85, 7.71], [-6.11, 6.49, 8.23], [-8.94, 5.04, 8.59], [-6.96, 2.23, 8.56], [-5.49, 3.05, 8.44], [-6.33, 1.01, 9.71], [-8.25, 3.45, 9.12], [-6.33, 6.5, 10.0], [-3.84, 5.49, 10.24], [-9.8, 1.93, 10.25], [-4.79, 6.97, 11.01], [-7.54, 5.14, 11.53], [-7.96, 1.23, 11.78], [-10.79, 0.24, 11.85], [-9.05, 3.44, 12.25], [-5.36, 5.8, 12.45], [-6.37, 3.25, 12.38], [-4.97, 4.15, 12.93], [-7.81, 2.27, 13.25], [-10.66, 0.4, 13.57], [-9.25, 1.3, 14.09], [-8.11, 5.82, 14.11], [-6.57, 1.14, 14.23], [-4.83, 4.28, 14.68], [-7.76, 3.32, 14.75], [-5.89, 6.53, 15.06], [-8.7, 4.64, 15.57], [-5.98, 2.76, 16.07], [-4.1, 5.97, 16.38], [-7.03, 5.01, 16.45], [-7.47, 1.08, 16.9], [-9.29, 3.47, 17.03], [-10.32, 0.92, 17.04], [-8.91, 1.82, 17.56], [-4.05, 7.02, 17.88], [-6.9, 5.14, 18.2], [-5.49, 6.05, 18.72], [-6.52, 3.5, 18.73], [-8.33, 5.89, 18.86], [-8.77, 1.96, 19.3], [-6.18, 0.99, 19.37], [-4.31, 4.21, 19.69], [-7.12, 2.32, 20.18], [-9.94, 0.43, 20.7], [-8.07, 3.62, 21.04], [-5.47, 2.75, 21.07], [1.76, 5.75, 21.54], [-7.69, 1.12, 21.61], [-6.62, 5.67, 21.74], [-5.17, 6.56, 22.16], [-8.06, 4.65, 22.54], [-5.31, 2.84, 22.8], [-9.42, 3.62, 23.42], [-10.41, 1.12, 23.12], [-6.73, 3.54, 23.55], [-4.95, 6.72, 23.88], [-8.09, 5.65, 24.06], [-8.15, 1.78, 24.47], [-10.83, 0.23, 24.69], [-6.19, 5.36, 25.14], [-6.29, 1.32, 25.6], [-9.34, 0.26, 25.65], [-0.0, 1.81, 59.61], [-7.28, 6.98, 57.91], [-8.78, 2.29, 55.9], [-0.12, 1.8, 54.24], [-7.38, 7.01, 52.52], [-8.82, 2.28, 50.8], [-0.15, 1.82, 49.15], [-7.4, 7.0, 47.11], [-8.88, 2.29, 45.42], [-0.08, 1.81, 42.29], [-7.34, 6.99, 40.59], [-8.81, 2.29, 38.56], [-0.12, 1.8, 36.9], [-7.38, 7.01, 35.18], [-8.82, 2.28, 33.46], [-0.17, 1.81, 31.86], [-7.49, 7.02, 29.82], [-8.95, 2.31, 28.09], [-3.99, 3.22, 59.61], [-2.39, 1.33, 57.91], [-1.71, 3.7, 55.9], [-4.11, 3.22, 54.24], [-2.49, 1.35, 52.52], [-1.76, 3.69, 50.8], [-4.14, 3.23, 49.15], [-2.51, 1.34, 47.11], [-1.81, 3.71, 45.42], [-4.06, 3.23, 42.29], [-2.45, 1.33, 40.59], [-1.74, 3.7, 38.56], [-4.11, 3.22, 36.9], [-2.49, 1.35, 35.18], [-1.76, 3.69, 33.46], [-4.14, 3.26, 31.79], [-2.66, 1.29, 29.74], [-1.89, 3.75, 28.04], [-0.91, 6.05, 59.61], [0.69, 4.15, 57.91], [1.37, 6.53, 55.9], [-1.03, 6.04, 54.24], [0.59, 4.18, 52.52], [1.32, 6.52, 50.8], [-1.06, 6.06, 49.15], [0.57, 4.17, 47.11], [1.27, 6.53, 45.42], [-0.98, 6.05, 42.29], [0.63, 4.16, 40.59], [1.34, 6.53, 38.56], [-1.03, 6.04, 36.9], [0.59, 4.18, 35.18], [1.32, 6.52, 33.46], [-1.07, 6.11, 31.81], [0.57, 4.18, 29.76], [1.16, 6.49, 28.05], [-7.97, 4.64, 59.61], [-6.38, 2.74, 57.91], [-5.7, 5.12, 55.9], [-8.09, 4.63, 54.24], [-6.47, 2.76, 52.52], [-5.74, 5.1, 50.8], [-8.12, 4.65, 49.15], [-6.5, 2.76, 47.11], [-5.8, 5.12, 45.42], [-8.05, 4.64, 42.29], [-6.44, 2.75, 40.59], [-5.73, 5.12, 38.56], [-8.09, 4.63, 36.9], [-6.47, 2.76, 35.18], [-5.74, 5.1, 33.46], [-8.19, 4.69, 31.83], [-6.56, 2.64, 29.81], [-5.86, 5.08, 28.25], [-7.07, 0.4, 59.61], [-3.3, 5.57, 57.91], [-4.79, 0.88, 55.9], [-7.19, 0.39, 54.24], [-3.39, 5.59, 52.52], [-4.84, 0.86, 50.8], [-7.22, 0.41, 49.15], [-3.42, 5.59, 47.11], [-4.89, 0.88, 45.42], [-7.15, 0.4, 42.29], [-3.36, 5.57, 40.59], [-4.82, 0.87, 38.56], [-7.19, 0.39, 36.9], [-3.39, 5.59, 35.18], [-4.84, 0.86, 33.46], [-7.3, 0.39, 31.81], [-3.39, 5.63, 29.79], [-5.0, 0.96, 28.02]], "relaxed_positions_A": [[0.77, 5.58, 7.59], [-2.62, 1.13, 7.75], [-2.12, 5.85, 7.71], [-0.58, 6.49, 8.23], [-3.42, 5.04, 8.59], [-1.44, 2.23, 8.56], [0.04, 3.05, 8.44], [-0.8, 1.01, 9.71], [-2.72, 3.45, 9.12], [-0.8, 6.5, 10.0], [1.68, 5.49, 10.24], [-4.27, 1.93, 10.25], [0.74, 6.97, 11.01], [-2.01, 5.14, 11.53], [-2.43, 1.23, 11.78], [-5.27, 0.24, 11.85], [-3.53, 3.44, 12.25], [0.16, 5.8, 12.45], [-0.84, 3.25, 12.38], [0.55, 4.15, 12.93], [-2.29, 2.27, 13.25], [-5.13, 0.4, 13.57], [-3.73, 1.3, 14.09], [-2.58, 5.82, 14.11], [-1.04, 1.14, 14.23], [0.69, 4.28, 14.68], [-2.24, 3.32, 14.75], [-0.37, 6.53, 15.06], [-3.17, 4.64, 15.57], [-0.45, 2.76, 16.07], [1.42, 5.97, 16.38], [-1.51, 5.01, 16.45], [-1.95, 1.08, 16.9], [-3.76, 3.47, 17.03], [-4.79, 0.92, 17.04], [-3.39, 1.82, 17.56], [1.47, 7.02, 17.88], [-1.37, 5.14, 18.2], [0.04, 6.05, 18.72], [-1.0, 3.5, 18.73], [-2.81, 5.89, 18.86], [-3.25, 1.96, 19.3], [-0.65, 0.99, 19.37], [1.22, 4.21, 19.69], [-1.59, 2.31, 20.19], [-4.41, 0.43, 20.7], [-2.55, 3.61, 21.04], [0.05, 2.75, 21.07], [-3.76, 5.75, 21.52], [-2.15, 1.11, 21.63], [-1.11, 5.68, 21.73], [0.35, 6.54, 22.2], [-2.51, 4.65, 22.53], [0.21, 2.82, 22.81], [-3.9, 3.65, 23.42], [-4.87, 1.15, 23.12], [-1.2, 3.57, 23.54], [0.52, 6.69, 23.93], [-2.54, 5.66, 24.07], [-2.6, 1.78, 24.46], [-5.31, 0.22, 24.65], [-0.69, 5.34, 25.28], [-0.72, 1.43, 25.53], [-3.82, 0.28, 25.65], [-4.76, 5.58, 7.59], [-8.14, 1.13, 7.75], [-7.64, 5.85, 7.71], [-6.11, 6.49, 8.23], [-8.94, 5.04, 8.59], [-6.96, 2.23, 8.56], [-5.49, 3.05, 8.44], [-6.33, 1.01, 9.71], [-8.25, 3.45, 9.12], [-6.33, 6.5, 10.0], [-3.84, 5.49, 10.24], [-9.8, 1.93, 10.25], [-4.79, 6.97, 11.01], [-7.54, 5.14, 11.53], [-7.96, 1.23, 11.78], [-10.79, 0.24, 11.85], [-9.05, 3.44, 12.25], [-5.36, 5.8, 12.45], [-6.37, 3.25, 12.38], [-4.97, 4.15, 12.93], [-7.81, 2.27, 13.25], [-10.66, 0.4, 13.57], [-9.25, 1.3, 14.09], [-8.11, 5.82, 14.11], [-6.57, 1.14, 14.23], [-4.83, 4.28, 14.68], [-7.76, 3.32, 14.75], [-5.89, 6.53, 15.06], [-8.7, 4.64, 15.57], [-5.98, 2.76, 16.07], [-4.1, 5.97, 16.38], [-7.03, 5.01, 16.45], [-7.47, 1.08, 16.9], [-9.29, 3.47, 17.03], [-10.32, 0.92, 17.04], [-8.91, 1.82, 17.56], [-4.05, 7.02, 17.88], [-6.9, 5.14, 18.2], [-5.49, 6.05, 18.72], [-6.52, 3.5, 18.73], [-8.33, 5.89, 18.86], [-8.77, 1.96, 19.3], [-6.18, 0.99, 19.37], [-4.31, 4.21, 19.69], [-7.12, 2.32, 20.19], [-9.95, 0.43, 20.71], [-8.07, 3.62, 21.04], [-5.47, 2.75, 21.06], [1.75, 5.74, 21.54], [-7.68, 1.12, 21.61], [-6.63, 5.68, 21.74], [-5.17, 6.55, 22.16], [-8.06, 4.65, 22.54], [-5.31, 2.84, 22.8], [-9.41, 3.61, 23.41], [-10.41, 1.12, 23.11], [-6.73, 3.55, 23.55], [-4.96, 6.71, 23.89], [-8.1, 5.65, 24.07], [-8.14, 1.77, 24.47], [-10.83, 0.24, 24.68], [-6.2, 5.36, 25.16], [-6.28, 1.33, 25.59], [-9.33, 0.26, 25.64], [-0.01, 1.79, 59.65], [-7.29, 6.96, 57.95], [-8.78, 2.27, 55.93], [-0.13, 1.79, 54.28], [-7.38, 6.99, 52.56], [-8.83, 2.26, 50.84], [-0.16, 1.8, 49.18], [-7.41, 6.98, 47.15], [-8.88, 2.28, 45.45], [-0.09, 1.8, 42.32], [-7.35, 6.97, 40.63], [-8.81, 2.27, 38.59], [-0.13, 1.79, 36.94], [-7.38, 6.99, 35.22], [-8.83, 2.26, 33.5], [-0.17, 1.82, 31.86], [-7.51, 7.01, 29.87], [-8.95, 2.32, 28.06], [-3.99, 3.21, 59.65], [-2.4, 1.31, 57.95], [-1.72, 3.69, 55.93], [-4.11, 3.2, 54.28], [-2.49, 1.33, 52.56], [-1.76, 3.67, 50.84], [-4.14, 3.22, 49.18], [-2.52, 1.33, 47.15], [-1.82, 3.69, 45.45], [-4.07, 3.21, 42.32], [-2.46, 1.31, 40.63], [-1.75, 3.68, 38.59], [-4.11, 3.2, 36.94], [-2.49, 1.33, 35.22], [-1.76, 3.67, 33.5], [-4.15, 3.24, 31.81], [-2.69, 1.28, 29.8], [-1.92, 3.75, 28.03], [-0.91, 6.03, 59.65], [0.68, 4.14, 57.95], [1.36, 6.51, 55.93], [-1.03, 6.03, 54.28], [0.59, 4.16, 52.56], [1.32, 6.5, 50.84], [-1.06, 6.04, 49.18], [0.56, 4.15, 47.15], [1.26, 6.52, 45.45], [-0.99, 6.04, 42.32], [0.62, 4.14, 40.63], [1.33, 6.51, 38.59], [-1.03, 6.03, 36.94], [0.59, 4.16, 35.22], [1.32, 6.5, 33.5], [-1.09, 6.11, 31.81], [0.57, 4.17, 29.72], [1.17, 6.52, 28.06], [-7.98, 4.62, 59.65], [-6.38, 2.72, 57.95], [-5.7, 5.1, 55.93], [-8.1, 4.61, 54.28], [-6.48, 2.75, 52.56], [-5.75, 5.09, 50.84], [-8.13, 4.63, 49.18], [-6.5, 2.74, 47.15], [-5.8, 5.1, 45.45], [-8.06, 4.62, 42.32], [-6.44, 2.73, 40.63], [-5.73, 5.1, 38.59], [-8.1, 4.61, 36.94], [-6.48, 2.75, 35.22], [-5.75, 5.09, 33.5], [-8.21, 4.69, 31.82], [-6.57, 2.66, 29.83], [-5.86, 5.1, 28.26], [-7.08, 0.38, 59.65], [-3.3, 5.55, 57.95], [-4.8, 0.86, 55.93], [-7.19, 0.37, 54.28], [-3.4, 5.57, 52.56], [-4.84, 0.84, 50.84], [-7.22, 0.39, 49.18], [-3.42, 5.57, 47.15], [-4.9, 0.86, 45.45], [-7.15, 0.38, 42.32], [-3.36, 5.56, 40.63], [-4.83, 0.86, 38.59], [-7.19, 0.37, 36.94], [-3.4, 5.57, 35.22], [-4.84, 0.84, 33.5], [-7.28, 0.39, 31.82], [-3.38, 5.62, 29.79], [-5.0, 0.97, 28.04]], "largest_force_eV_per_A": 0.014}, "notes_on_the_results": {"warnings": ["Alone, the slab of CaGe₂O₅ has rearranged, moving an atom of O by 1.3 Å. Its bare levels are that slab's, and the work is measured against it."]}, "run_times": ["structure search with the learned potential PET-MAD and D3 (218 atoms): 673 s on 16 vCPUs (AMD EPYC).", "r²SCAN+rVV10 potentials and edges of a bulk crystal in our DFT code, 2 runs (9 to 16 atoms): 7 to 9 s each on 16 vCPUs (AMD EPYC).", "HSE06 band edges of a bulk crystal in our DFT code, 2 runs (9 to 16 atoms): 16 to 17 s each on 16 vCPUs (AMD EPYC).", "r²SCAN+rVV10 relaxation of a slab in our DFT code, 5 runs (90 to 218 atoms): 43 to 2,283 s each on 16 vCPUs (AMD EPYC, Intel Xeon).", "r²SCAN+rVV10 single point of a slab in our DFT code, 5 runs (90 to 218 atoms): 66 to 763 s each on 16 vCPUs (Intel Xeon)."]}